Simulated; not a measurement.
{"series": "Competing phases: rock-salt MgO with 2 M for Mg in 16 formula units, with its cations in a quasi-random order, stress-free", "what_changes": "M", "about": "These values are gathered from the members' own records, and the series may have further members that aren't given here. A pair of members is compared in the methods that have both. The methods disagree on it if two put it in opposite orders, each by more than any stated margin, and it's otherwise too close to tell if one is within that margin. Signs are counted likewise. A percentage is null where the mean size is within the margin. Agreement between methods doesn't show that they're right.", "quantities": [{"quantity": "its energy over the compounds into which it could split, in meV per formula unit", "methods_and_checks": ["DFT in VASP at 0 K, in small ordered cells, from structures that the learned potential PET-MAD proposed. Each functional has its own relaxations, but for HSE06, which is on the r²SCAN+rVV10 structures. For such cells it has no check against measurements. A doped cell is one arrangement in one shape of cell, either of which can decide the sign of a change."], "members": [{"member": "Ba", "note": "The rock-salt cell is partly rebuilt, since its framework has 4 bonds that the ideal phase lacks.", "r²SCAN+rVV10": 437.9, "PBEsol": 377.0, "LDA": 400.0, "HSE06": 416.0}, {"member": "Be", "r²SCAN+rVV10": 184.1, "PBEsol": 176.8, "LDA": 183.7, "HSE06": 183.0}, {"member": "Ca", "r²SCAN+rVV10": 109.6, "PBEsol": 89.2, "LDA": 93.1, "HSE06": 106.6}, {"member": "Sr", "r²SCAN+rVV10": 268.7, "PBEsol": 227.2, "LDA": 241.1, "HSE06": 258.6}, {"member": "Zn", "r²SCAN+rVV10": 16.8, "PBEsol": 22.9, "LDA": 21.8, "HSE06": 30.6}], "agreement": {"margin": 1.5, "all methods": {"on_each_member's_sign": {"agree": 5, "disagree": 0}, "on_each_pair's_order": {"agree": 10, "disagree": 0}}, "PBEsol against r²SCAN+rVV10": {"on_each_member's_sign": {"agree": 5, "disagree": 0}, "on_each_pair's_order": {"agree": 10, "disagree": 0}, "mean_difference": -24.8, "mean_absolute_difference_as_percent_of_the_mean_size": 13.4, "mean_absolute_difference_in_changes_between_members_as_percent_of_their_mean_size": 16.8}, "LDA against r²SCAN+rVV10": {"on_each_member's_sign": {"agree": 5, "disagree": 0}, "on_each_pair's_order": {"agree": 10, "disagree": 0}, "mean_difference": -15.5, "mean_absolute_difference_as_percent_of_the_mean_size": 8.6, "mean_absolute_difference_in_changes_between_members_as_percent_of_their_mean_size": 11.3}, "HSE06 against r²SCAN+rVV10": {"on_each_member's_sign": {"agree": 5, "disagree": 0}, "on_each_pair's_order": {"agree": 10, "disagree": 0}, "mean_difference": -4.46, "mean_absolute_difference_as_percent_of_the_mean_size": 4.9, "mean_absolute_difference_in_changes_between_members_as_percent_of_their_mean_size": 8.0}}}, {"quantity": "the wurtzite phase's energy over the rock-salt one's, in meV per formula unit", "methods_and_checks": ["DFT in VASP at 0 K, in small ordered cells, from structures that the learned potential PET-MAD proposed. Each functional has its own relaxations, but for HSE06, which is on the r²SCAN+rVV10 structures. Of the checks against measurements that bear on such cells, r²SCAN+rVV10 passed 1 and missed none, as the members' records say. A doped cell is one arrangement in one shape of cell, either of which can decide the sign of a change."], "members": [{"member": "Be", "r²SCAN+rVV10": 85.7, "PBEsol": 67.6, "LDA": 91.1, "HSE06": 42.7}, {"member": "Zn", "r²SCAN+rVV10": 133.1, "PBEsol": 107.0, "LDA": 134.6, "HSE06": 76.0}], "agreement": {"margin": 1.5, "all methods": {"on_each_member's_sign": {"agree": 2, "disagree": 0}, "on_each_pair's_order": {"agree": 1, "disagree": 0}}, "PBEsol against r²SCAN+rVV10": {"on_each_member's_sign": {"agree": 2, "disagree": 0}, "on_each_pair's_order": {"agree": 1, "disagree": 0}, "mean_difference": -22.1, "mean_absolute_difference_as_percent_of_the_mean_size": 20.2, "mean_absolute_difference_in_changes_between_members_as_percent_of_their_mean_size": 16.9}, "LDA against r²SCAN+rVV10": {"on_each_member's_sign": {"agree": 2, "disagree": 0}, "on_each_pair's_order": {"agree": 1, "disagree": 0}, "mean_difference": 3.45, "mean_absolute_difference_as_percent_of_the_mean_size": 3.2, "mean_absolute_difference_in_changes_between_members_as_percent_of_their_mean_size": 8.2}, "HSE06 against r²SCAN+rVV10": {"on_each_member's_sign": {"agree": 2, "disagree": 0}, "on_each_pair's_order": {"agree": 1, "disagree": 0}, "mean_difference": -50.0, "mean_absolute_difference_as_percent_of_the_mean_size": 45.7, "mean_absolute_difference_in_changes_between_members_as_percent_of_their_mean_size": 29.7}}}]}